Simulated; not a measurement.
{"formula": "Fr2AuAs", "space_group": "Cmcm", "property": "orbital make-up of the electronic states", "method": {"name": "r²SCAN+rVV10, with Löwdin's projections of the states", "program": "our DFT code", "known_error": "In our tests on 61 crystals, our DFT code and VASP agreed within 0.05 eV on a centre and 1 point on a share nine times in ten, but another choice of orbitals often changes a share by 10 to 60% of itself, and typically moves a centre by 0.1 eV, or by 0.3 for an early metal's d and 0.7 for a metal's p."}, "notes": ["Our DFT code projects the states on free atoms' orbitals, made orthogonal by Löwdin's method, and our own script averages over energy, so counts and shares are approximate.", "A shell's centre is the mean energy of the middle 80% of its filled states, over all its element's atoms, and its marks are the means around their 10% and 90% points. Its count includes its share of the bonds, so a formally empty shell has one too.", "Energies are from the valence-band top, and states are counted down to −12 eV, or −17 for As 4s and As 4p. A shell may have gaps between its marks, so its centre is a mean and needn't be a level. Weight in a distant band can pull a mark far out, and the centre too.", "The shares of the highest filled and the lowest empty state are means over any states that are degenerate with them. Those within 0.3 eV can differ, since a flatter band nearby can outweigh that state.", "These states are calculated without spin–orbit coupling, which would split Au 5d.", "The remaining notes are on the crystal's structure and ground state.", "Nearly all the compounds of Fr from which the hull is built are copies of like elements' compounds, so a missing competing phase is likelier than usual."], "caution": "Some of these results are doubtful; see the notes after them.", "structure": {"cell": {"a": 11.302, "b": 7.791, "c": 6.789}, "sites": [["Fr", "8g", 0.171, 0.342, 0.25], ["Au", "4a", 0, 0, 0], ["As", "4c", 0, 0.7648, 0.25]], "relaxed_in": "r²SCAN+rVV10", "starting_structure": "a guess, made by putting other elements into another crystal's structure, with its cell estimated from like compounds, by learned potentials and a fit to DFT's volumes"}, "values": {"filled_shells": {"Au 5d": {"electrons_per_atom": 9.7, "centre_eV": -3.99, "lower_mark_eV": -4.9, "upper_mark_eV": -3.1}, "As 4s": {"electrons_per_atom": 1.8, "centre_eV": -10.19, "lower_mark_eV": -11.1, "upper_mark_eV": -6.0}, "As 4p": {"electrons_per_atom": 4.4, "centre_eV": -1.78, "lower_mark_eV": -4.9, "upper_mark_eV": -0.4}}, "shares_within_0.3_eV_of_the_valence_band_top_percent": {"As 4p": 70, "Au 5d": 13, "the rest": 17}, "shares_within_0.3_eV_of_the_conduction_band_bottom_percent": {"As 4p": 8, "As 4s": 3, "Au 5d": 1, "the rest": 87}, "shares_of_the_highest_filled_state_percent": {"As 4p": 74, "Au 5d": 13, "the rest": 13}, "shares_of_the_lowest_empty_state_percent": {"As 4p": 9, "As 4s": 2, "the rest": 89}}, "ground_state": {"method": "r²SCAN+rVV10", "program": "our DFT code", "energy_above_hull_meV_per_atom": 0, "magnetic_order": "none"}, "notes_on_the_results": {"notes": ["The rest of the states lies in shells that aren't named, such as most elements' outer s, or in no orbital, as between the atoms. At the conduction-band bottom it is so large that the named shells are a poor description. Most metals' empty p shells aren't projected on, so their neighbours' counts and shares take in part of that weight.", "The remaining notes are on the crystal's structure and ground state.", "At its size, the gap in r²SCAN+rVV10 is typically 20 to 40% too narrow, by our tests, and can be under half the real one."]}, "run_times": {"this_property": ["Our DFT code, r²SCAN+rVV10 single point with density of states (8 atoms, 4×4×4 k-mesh, 648-point k-mesh for the density of states): 21 s on 16 vCPUs (Intel Xeon)."]}}